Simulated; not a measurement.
{"material": "Fd-3m ZrMo₂(110) on P6₃mc AlN(11-20)", "family": "metals on semiconductors and insulators", "design": {"substrate": "AlN", "film": "ZrMo2", "fit": 1}, "method": "One abrupt interface between two stoichiometric slabs in vacuum, at 0 K, with the film strained to the substrate. Indices are on the axes of each space group's standard setting. Each crystal was relaxed beforehand in r²SCAN+rVV10 in VASP. The learned potential PET-MAD ranked its faces and endings, and with D3 chose the arrangement, and but for magnetic metals and some other magnets set the film's thinning and inner displacements and each slab's far face, which DFT holds as they are. r²SCAN+rVV10 in our DFT code (PAW, 480 eV, dipole correction) relaxed up to 6 Å on each side of the interface, and the same atoms of each slab alone, for up to three pairs of endings. The values are those of the pair with the highest work of separation less the cost of its two cuts, which is the potential's less what the bare slabs gain in DFT. Band edges are those of the unstrained bulk crystals in HSE06, plus any spin–orbit shift from r²SCAN in VASP, lined up by the atoms' potentials in each slab's middle, and followed to the interface along any field there.", "check_against_measurements": {"summary": "The barriers were compared with published measurements on 249 pairs, whatever face was measured and with a pair's two barriers related by its measured gap, and were 0.45 eV off for electrons and 0.53 for holes (root mean square), with the largest misses on wide gaps. Their differences between two substrates under one metal beat predicting none, though for electrons only narrowly without the gaps of over 5 eV, but those between two metals on one substrate didn't: they were 0.44 eV off against 0.38, though 70% of those measured at 0.2 eV or more had the right sign. The works were compared with those of 62 pairs, mostly from liquid drops on ceramics or glass and then raised by 28% (the median by which the solid metals' calculated surface energies exceed their liquids' measured surface tensions), and were 0.76 J/m² too high on average, most of all on nitrides, SiC and diamond, and their differences were worse than predicting none (1.04 against 0.54 J/m²). The dipole is unchecked. Where two metals' barriers were calculated to differ by 0.65 eV or more, the measured difference was typically a third of that, so a ranking of metals is the calculation's, and may not hold in real contacts. The 25 electron barriers that were calculated at 0.6 eV or less, with 1.5 eV or more for holes, were 0.5 eV too low on average. About a fifth of the library was added after this comparison: most of its magnets, ordered alloys and semimetals, every crystal of over 24 atoms, and those with Pr, Nd or a noble gas. Eleven electron barriers with those metals, seven of them Cr's, were then 0.77 eV off, or 0.43 without Cr on BN, which was 2.2 eV too low. Three more were stopped unfinished.", "properties": {"electron barrier": {"bar": "missed, with an error in a change of substrate of 0.63 eV, against a bar of 0.40 and 1.31 for predicting no change", "least_change_taken_as_resolved": "0.65 eV"}, "hole barrier": {"bar": "missed, with an error in a change of substrate of 0.80 eV, against a bar of 0.40 and 1.71 for predicting no change", "least_change_taken_as_resolved": "0.8 eV"}}, "failed": {"a barrier's change between two metals on one substrate": "an error of 0.44 eV, against a bar of 0.40 and 0.38 for predicting no change", "work of separation": "an error in a change of 1.04 J/m², against a bar of 0.45 and 0.54 for predicting no change"}}, "known_limit": "Against measurements of liquid metals on crystals with a gap, this method's works of separation did worse than predicting no change. They are those of ideal, clean faces, and can be many times the measured ones, above all on diamond, SiC and nitrides.", "warnings": ["Nothing tests how far the two crystals would react in time, or whether this interface could be grown. Other faces, endings or oxygen contents can give very different values."], "substrate": {"formula": "AlN", "space_group": "P6_3mc", "lattice_lengths_A": [3.102, 3.102, 4.972], "face": "(11-20)", "cells_in_the_ending": 1, "outer_planes_before_relaxing": "Al₂N₂, Al₂N₂ at 1.6 Å", "on_the_relaxed_bare_face": "each element's outermost atom lies at a depth of 0.0 Å for N and 0.2 Å for Al", "hse06_gap_eV": 5.64, "r2scan_rvv10_gap_without_spin_orbit_coupling_eV": 4.88, "spin_orbit_coupling_included": false, "bare_ionisation_energy_eV": 6.84, "bare_electron_affinity_eV": 1.2}, "film": {"formula": "ZrMo2", "space_group": "Fd-3m", "lattice_lengths_A": [7.587, 7.587, 7.587], "face": "(110)", "cells_in_the_ending": 1, "outer_planes_before_relaxing": "Zr₂Mo₂, Mo₂ at 1.3 Å, Zr₂Mo₂ at 2.7 Å", "on_the_relaxed_bare_face": "each element's outermost atom lies at a depth of 0.0 Å for Zr and 0.0 Å for Mo", "note": "The lattice lengths are the unstrained crystal's, and the bare levels the strained film's.", "bare_work_function_eV": 4.01}, "fit": "2 cells of ZrMo₂(110) on 3 of AlN(11-20), with [1-10] along [1-100], in 80.1 Å² and 204 atoms; the film is strained by +0.1% and −1.7% in the plane and +0.6% along its normal", "values": {"electron_barrier_eV": 2.72, "hole_barrier_eV": 2.93, "work_of_separation_J_per_m2": 2.87, "shortest_distance_across_A": 2.05, "interface_dipole_eV": 0.09}, "standard_errors": {}, "definitions": {"electron_barrier_eV": "The substrate's conduction edge less the Fermi level.", "hole_barrier_eV": "The Fermi level less the substrate's valence edge.", "work_of_separation_J_per_m2": "The energy to part the interface into two relaxed slabs, with the film still strained.", "shortest_distance_across_A": "The shortest distance between an atom of the substrate and one of the film.", "interface_dipole_eV": "How far joining raises the film's levels against the substrate's, from where a common vacuum level puts them."}, "search": ["the learned potential PET-MAD, with D3's dispersion, relaxed 32 placings of 3 pairs of endings, and has a work of separation of 2.93 J/m² for this one", "AlN ends, before relaxing and in one cell of its face, in Al₂N₂, Al₂N₂ at 1.6 Å", "ZrMo₂ ends, before relaxing and in one cell of its face, in Zr₂Mo₂, Mo₂ at 1.3 Å, Zr₂Mo₂ at 2.7 Å"], "other_endings": ["in the same DFT with ZrMo₂ ending in Mo, Zr₂Mo₂ at 1.3 Å, Mo₂ at 2.7 Å (the cut goes through a plane of Mo₂, and leaves it partly filled, with Mo), which ranks 0.12 J/m² behind: electron barrier 2.43 eV, hole barrier 3.21 eV, dipole +0.50 eV and work of separation 2.75 J/m², with a bare work function of 4.13 eV for ZrMo₂ and Mo–N nearest across (its joined cell's furthest atom, of Mo, moved 0.50 Å)", "in the same DFT with ZrMo₂ ending in Mo₂, Zr₂Mo₂ at 1.3 Å, Mo₂ at 2.7 Å, which ranks 0.29 J/m² behind: electron barrier 2.69 eV, hole barrier 2.96 eV, dipole −0.06 eV and work of separation 2.61 J/m², with a bare work function of 3.83 eV for ZrMo₂ and Mo–N nearest across (its joined cell's furthest atom, of Mo, moved 0.73 Å)"], "bonding": "shortest distance across 2.05 Å (Mo–N, the film's atom first); contacts within 1.17 times their covalent radii and 0.7 Å of both atoms' shortest: Mo–N 2.5 per nm² at 2.05 Å, Zr–N 5.0 per nm² at 2.16–2.18 Å, Mo–Al 2.5 per nm² at 2.61 Å, Zr–Al 2.5 per nm² at 2.75 Å", "structure": {"cell_A": [[0.0, 5.372, 0.0], [-14.915, 0.0, 0.0], [0.0, 0.0, 44.8]], "symbols": "Al Al N N Al Al N N Al Al N N Al Al N N Al Al N N Al Al N N Al Al N N Al Al N N Al Al N N Al Al N N Al Al N N Al Al N N Al Al N N Al Al N N Al Al N N Al Al N N Al Al N N Al Al N N Al Al N N Al Al N N Al Al N N Al Al N N Al Al N N Al Al N N Al Al N N Al Al N N Al Al N N Al Al N N Al Al N N Al Al N N Al Al N N Al Al N N Al Al N N Al Al N N Al Al N N Al Al N N Mo Mo Zr Zr Mo Mo Mo Mo Zr Zr Mo Mo Mo Mo Zr Zr Mo Mo Mo Mo Zr Zr Mo Mo Mo Mo Zr Zr Mo Mo Mo Mo Zr Zr Mo Mo Mo Mo Zr Zr Mo Mo Mo Mo Zr Zr Mo Mo Mo Mo Zr Zr Mo Mo Mo Mo Zr Zr Mo Mo", "substrate_atoms": 144, "positions_from_the_learned_potential_A": [[-5.07, 0.73, 7.13], [-7.56, 4.64, 7.13], [-6.84, 0.9, 6.96], [-9.32, 4.48, 6.96], [-4.97, 3.57, 8.44], [-7.46, 1.8, 8.44], [-6.87, 3.58, 8.48], [-9.35, 1.79, 8.48], [-4.98, 0.89, 10.06], [-7.47, 4.48, 10.06], [-6.88, 0.91, 10.04], [-9.37, 4.47, 10.04], [-4.98, 3.58, 11.59], [-7.47, 1.79, 11.59], [-6.88, 3.58, 11.59], [-9.36, 1.79, 11.59], [-4.98, 0.9, 13.14], [-7.47, 4.48, 13.14], [-6.88, 0.9, 13.14], [-9.36, 4.48, 13.14], [-4.98, 3.58, 14.69], [-7.47, 1.79, 14.69], [-6.88, 3.58, 14.69], [-9.36, 1.79, 14.69], [-4.98, 0.9, 16.24], [-7.47, 4.48, 16.24], [-6.88, 0.9, 16.24], [-9.36, 4.48, 16.24], [-4.98, 3.58, 17.79], [-7.47, 1.79, 17.79], [-6.88, 3.58, 17.79], [-9.36, 1.79, 17.79], [-4.98, 0.87, 19.33], [-7.47, 4.49, 19.32], [-6.88, 0.9, 19.35], [-9.36, 4.51, 19.33], [-4.99, 3.53, 20.89], [-7.47, 1.81, 20.87], [-6.88, 3.59, 20.88], [-9.37, 1.86, 20.87], [-4.98, 0.81, 22.45], [-7.45, 4.51, 22.4], [-6.87, 0.91, 22.45], [-9.33, 4.64, 22.39], [-4.99, 3.39, 24.04], [-7.55, 1.79, 23.95], [-6.86, 3.55, 23.89], [-9.41, 2.01, 23.9], [-0.1, 0.73, 7.13], [-2.59, 4.64, 7.13], [-1.86, 0.9, 6.96], [-4.35, 4.48, 6.96], [-14.91, 3.57, 8.44], [-2.48, 1.8, 8.44], [-1.89, 3.58, 8.48], [-4.38, 1.79, 8.48], [-0.01, 0.89, 10.06], [-2.49, 4.48, 10.06], [-1.91, 0.91, 10.04], [-4.39, 4.47, 10.04], [-0.01, 3.58, 11.59], [-2.49, 1.79, 11.59], [-1.9, 3.58, 11.59], [-4.39, 1.79, 11.59], [-0.01, 0.9, 13.14], [-2.49, 4.48, 13.14], [-1.91, 0.9, 13.14], [-4.39, 4.48, 13.14], [-0.01, 3.58, 14.69], [-2.49, 1.79, 14.69], [-1.91, 3.58, 14.69], [-4.39, 1.79, 14.69], [-0.01, 0.9, 16.24], [-2.49, 4.48, 16.24], [-1.91, 0.9, 16.24], [-4.39, 4.48, 16.24], [-0.01, 3.58, 17.79], [-2.49, 1.79, 17.79], [-1.91, 3.58, 17.79], [-4.39, 1.79, 17.79], [-0.01, 0.89, 19.32], [-2.5, 4.45, 19.33], [-1.91, 0.86, 19.33], [-4.39, 4.45, 19.36], [-0.02, 3.56, 20.87], [-2.5, 1.73, 20.86], [-1.91, 3.51, 20.87], [-4.39, 1.73, 20.91], [-14.91, 0.86, 22.4], [-2.53, 4.34, 22.42], [-1.88, 0.73, 22.39], [-4.42, 4.38, 22.5], [-0.09, 3.57, 23.95], [-2.43, 1.56, 23.91], [-1.96, 3.36, 23.9], [-4.3, 1.63, 24.0], [-10.05, 0.73, 7.13], [-12.53, 4.64, 7.13], [-11.81, 0.9, 6.96], [-14.29, 4.48, 6.96], [-9.94, 3.57, 8.44], [-12.43, 1.8, 8.44], [-11.84, 3.58, 8.48], [-14.32, 1.79, 8.48], [-9.95, 0.89, 10.06], [-12.44, 4.48, 10.06], [-11.85, 0.91, 10.04], [-14.34, 4.47, 10.04], [-9.95, 3.58, 11.59], [-12.44, 1.79, 11.59], [-11.85, 3.58, 11.59], [-14.33, 1.79, 11.59], [-9.95, 0.9, 13.14], [-12.44, 4.48, 13.14], [-11.85, 0.9, 13.14], [-14.34, 4.48, 13.14], [-9.95, 3.58, 14.69], [-12.44, 1.79, 14.69], [-11.85, 3.58, 14.69], [-14.34, 1.79, 14.69], [-9.95, 0.9, 16.24], [-12.44, 4.48, 16.24], [-11.85, 0.9, 16.24], [-14.34, 4.48, 16.24], [-9.95, 3.58, 17.79], [-12.44, 1.79, 17.79], [-11.85, 3.58, 17.79], [-14.34, 1.79, 17.79], [-9.96, 0.92, 19.33], [-12.44, 4.5, 19.33], [-11.85, 0.92, 19.36], [-14.33, 4.47, 19.35], [-9.96, 3.65, 20.86], [-12.45, 1.85, 20.89], [-11.85, 3.64, 20.92], [-14.33, 1.78, 20.88], [-9.99, 1.03, 22.42], [-12.44, 4.56, 22.45], [-11.88, 1.0, 22.51], [-14.33, 4.46, 22.45], [-9.89, 3.81, 23.9], [-12.45, 1.99, 24.05], [-11.75, 3.75, 24.01], [-14.32, 1.82, 23.89], [-5.36, 2.68, 37.84], [-1.61, 0.0, 37.84], [-2.56, 2.69, 36.66], [-4.4, 0.01, 36.66], [-7.21, 1.34, 36.74], [-7.21, 4.03, 36.74], [-1.63, 0.01, 35.37], [-5.33, 2.69, 35.36], [-6.28, 0.01, 34.05], [-8.15, 2.69, 34.05], [-3.48, 4.03, 34.02], [-3.48, 1.35, 34.02], [-5.35, 2.69, 32.7], [-1.62, 0.01, 32.7], [-2.55, 2.69, 31.35], [-4.42, 0.01, 31.35], [-7.22, 1.35, 31.35], [-7.22, 4.03, 31.34], [-1.64, 0.07, 29.99], [-5.32, 2.71, 30.02], [-6.26, 0.0, 28.72], [-8.13, 2.65, 28.69], [-3.45, 4.23, 28.66], [-3.5, 1.53, 28.63], [-5.3, 2.94, 27.26], [-1.67, 0.39, 27.17], [-2.45, 3.37, 26.01], [-4.52, 0.55, 25.9], [-7.15, 1.18, 26.48], [-7.09, 4.01, 25.85], [-12.82, 2.68, 37.84], [-9.07, 0.0, 37.84], [-10.02, 2.69, 36.66], [-11.86, 0.01, 36.66], [-14.67, 1.34, 36.74], [-14.67, 4.03, 36.74], [-9.09, 0.01, 35.37], [-12.79, 2.69, 35.36], [-13.74, 0.01, 34.05], [-0.69, 2.69, 34.05], [-10.94, 4.03, 34.02], [-10.94, 1.35, 34.02], [-12.81, 2.69, 32.7], [-9.08, 0.01, 32.7], [-10.01, 2.69, 31.35], [-11.88, 0.01, 31.35], [-14.67, 1.35, 31.35], [-14.67, 4.03, 31.34], [-9.09, 5.32, 29.99], [-12.78, 2.67, 30.02], [-13.72, 0.01, 28.72], [-0.68, 2.74, 28.69], [-10.96, 3.85, 28.63], [-10.91, 1.16, 28.66], [-12.76, 2.44, 27.26], [-9.12, 5.0, 27.17], [-9.91, 2.01, 26.01], [-11.97, 4.83, 25.9], [-14.55, 1.37, 25.86], [-14.6, 4.2, 26.48]], "relaxed_positions_A": [[-5.07, 0.73, 7.13], [-7.56, 4.64, 7.13], [-6.84, 0.9, 6.96], [-9.32, 4.48, 6.96], [-4.97, 3.57, 8.44], [-7.46, 1.8, 8.44], [-6.87, 3.58, 8.48], [-9.35, 1.79, 8.48], [-4.98, 0.89, 10.06], [-7.47, 4.48, 10.06], [-6.88, 0.91, 10.04], [-9.37, 4.47, 10.04], [-4.98, 3.58, 11.59], [-7.47, 1.79, 11.59], [-6.88, 3.58, 11.59], [-9.36, 1.79, 11.59], [-4.98, 0.9, 13.14], [-7.47, 4.48, 13.14], [-6.88, 0.9, 13.14], [-9.36, 4.48, 13.14], [-4.98, 3.58, 14.69], [-7.47, 1.79, 14.69], [-6.88, 3.58, 14.69], [-9.36, 1.79, 14.69], [-4.98, 0.9, 16.24], [-7.47, 4.48, 16.24], [-6.88, 0.9, 16.24], [-9.36, 4.48, 16.24], [-4.98, 3.58, 17.79], [-7.47, 1.79, 17.79], [-6.88, 3.58, 17.79], [-9.36, 1.79, 17.79], [-4.98, 0.87, 19.35], [-7.47, 4.49, 19.34], [-6.88, 0.9, 19.34], [-9.37, 4.51, 19.33], [-4.99, 3.52, 20.91], [-7.47, 1.81, 20.9], [-6.88, 3.59, 20.88], [-9.37, 1.87, 20.87], [-4.98, 0.79, 22.48], [-7.44, 4.51, 22.43], [-6.87, 0.91, 22.45], [-9.33, 4.65, 22.39], [-4.96, 3.36, 24.06], [-7.54, 1.78, 24.0], [-6.85, 3.54, 23.9], [-9.42, 2.03, 23.91], [-0.1, 0.73, 7.13], [-2.59, 4.64, 7.13], [-1.86, 0.9, 6.96], [-4.35, 4.48, 6.96], [-14.91, 3.57, 8.44], [-2.48, 1.8, 8.44], [-1.89, 3.58, 8.48], [-4.38, 1.79, 8.48], [-0.01, 0.89, 10.06], [-2.49, 4.48, 10.06], [-1.91, 0.91, 10.04], [-4.39, 4.47, 10.04], [-0.01, 3.58, 11.59], [-2.49, 1.79, 11.59], [-1.9, 3.58, 11.59], [-4.39, 1.79, 11.59], [-0.01, 0.9, 13.14], [-2.49, 4.48, 13.14], [-1.91, 0.9, 13.14], [-4.39, 4.48, 13.14], [-0.01, 3.58, 14.69], [-2.49, 1.79, 14.69], [-1.91, 3.58, 14.69], [-4.39, 1.79, 14.69], [-0.01, 0.9, 16.24], [-2.49, 4.48, 16.24], [-1.91, 0.9, 16.24], [-4.39, 4.48, 16.24], [-0.01, 3.58, 17.79], [-2.49, 1.79, 17.79], [-1.91, 3.58, 17.79], [-4.39, 1.79, 17.79], [-0.01, 0.89, 19.34], [-2.5, 4.44, 19.35], [-1.91, 0.86, 19.33], [-4.39, 4.45, 19.36], [-0.01, 3.56, 20.9], [-2.49, 1.72, 20.89], [-1.91, 3.5, 20.87], [-4.39, 1.72, 20.92], [-14.9, 0.86, 22.43], [-2.53, 4.33, 22.44], [-1.87, 0.72, 22.39], [-4.41, 4.36, 22.49], [-0.08, 3.6, 24.0], [-2.42, 1.51, 23.94], [-1.96, 3.34, 23.91], [-4.3, 1.58, 24.03], [-10.05, 0.73, 7.13], [-12.53, 4.64, 7.13], [-11.81, 0.9, 6.96], [-14.29, 4.48, 6.96], [-9.94, 3.57, 8.44], [-12.43, 1.8, 8.44], [-11.84, 3.58, 8.48], [-14.32, 1.79, 8.48], [-9.95, 0.89, 10.06], [-12.44, 4.48, 10.06], [-11.85, 0.91, 10.04], [-14.34, 4.47, 10.04], [-9.95, 3.58, 11.59], [-12.44, 1.79, 11.59], [-11.85, 3.58, 11.59], [-14.33, 1.79, 11.59], [-9.95, 0.9, 13.14], [-12.44, 4.48, 13.14], [-11.85, 0.9, 13.14], [-14.34, 4.48, 13.14], [-9.95, 3.58, 14.69], [-12.44, 1.79, 14.69], [-11.85, 3.58, 14.69], [-14.34, 1.79, 14.69], [-9.95, 0.9, 16.24], [-12.44, 4.48, 16.24], [-11.85, 0.9, 16.24], [-14.34, 4.48, 16.24], [-9.95, 3.58, 17.79], [-12.44, 1.79, 17.79], [-11.85, 3.58, 17.79], [-14.34, 1.79, 17.79], [-9.96, 0.93, 19.35], [-12.44, 4.5, 19.35], [-11.85, 0.93, 19.36], [-14.34, 4.47, 19.34], [-9.95, 3.66, 20.89], [-12.44, 1.85, 20.91], [-11.85, 3.65, 20.92], [-14.34, 1.78, 20.88], [-9.98, 1.05, 22.44], [-12.44, 4.58, 22.48], [-11.87, 1.01, 22.49], [-14.32, 4.46, 22.45], [-9.87, 3.86, 23.94], [-12.42, 2.01, 24.06], [-11.76, 3.79, 24.03], [-14.31, 1.83, 23.9], [-5.33, 2.68, 37.91], [-1.58, -0.0, 37.92], [-2.54, 2.69, 36.74], [-4.38, 0.0, 36.73], [-7.19, 1.34, 36.82], [-7.19, 4.03, 36.81], [-1.61, 0.0, 35.44], [-5.31, 2.69, 35.44], [-6.25, 0.0, 34.13], [-8.12, 2.69, 34.12], [-3.46, 4.03, 34.1], [-3.46, 1.34, 34.1], [-5.33, 2.69, 32.78], [-1.6, 0.0, 32.77], [-2.53, 2.69, 31.42], [-4.39, 0.0, 31.42], [-7.19, 1.35, 31.42], [-7.19, 4.03, 31.42], [-1.6, 0.06, 30.06], [-5.32, 2.72, 30.08], [-6.23, -0.0, 28.77], [-8.14, 2.64, 28.76], [-3.44, 4.22, 28.69], [-3.47, 1.52, 28.68], [-5.32, 2.9, 27.31], [-1.65, 0.34, 27.2], [-2.42, 3.3, 26.02], [-4.51, 0.51, 25.92], [-7.13, 1.19, 26.51], [-7.11, 3.99, 25.89], [-12.79, 2.68, 37.91], [-9.04, -0.0, 37.92], [-9.99, 2.69, 36.74], [-11.84, 0.0, 36.73], [-14.65, 1.34, 36.82], [-14.64, 4.03, 36.81], [-9.07, 0.0, 35.44], [-12.77, 2.69, 35.44], [-13.71, 0.0, 34.13], [-0.66, 2.69, 34.12], [-10.92, 4.03, 34.1], [-10.92, 1.34, 34.1], [-12.78, 2.69, 32.78], [-9.05, 0.0, 32.77], [-9.99, 2.69, 31.42], [-11.85, 0.0, 31.42], [-14.65, 1.35, 31.42], [-14.65, 4.03, 31.42], [-9.06, 5.31, 30.06], [-12.77, 2.66, 30.08], [-13.69, 0.01, 28.77], [-0.68, 2.73, 28.76], [-10.93, 3.85, 28.68], [-10.9, 1.16, 28.69], [-12.78, 2.48, 27.31], [-9.11, 5.04, 27.2], [-9.88, 2.07, 26.02], [-11.97, 4.86, 25.92], [-14.56, 1.39, 25.89], [-14.59, 4.18, 26.51]], "largest_force_eV_per_A": 0.072}, "run_times": ["structure search with the learned potential PET-MAD and D3 (204 atoms): 361 s on 16 vCPUs (Intel Xeon).", "r²SCAN+rVV10 potentials and edges of a bulk crystal in our DFT code (4 atoms): 4 s on 16 vCPUs (AMD EPYC).", "HSE06 band edges of a bulk crystal in our DFT code (4 atoms): 8 s on 16 vCPUs (Intel Xeon).", "r²SCAN+rVV10 relaxation of a slab in our DFT code, 7 runs (60 to 204 atoms): 104 to 1,110 s each on 16 vCPUs (Intel Xeon).", "r²SCAN+rVV10 single point of a slab in our DFT code, 7 runs (60 to 204 atoms): 35 to 337 s each on 16 vCPUs (AMD EPYC, Intel Xeon)."]}